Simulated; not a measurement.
{"material": "Ia-3 Gd₂O₃(110) on Pa-3 MgSe₂(110)", "family": "junctions of semiconductors and insulators", "design": {"substrate": "MgSe2", "film": "Gd2O3", "fit": 1}, "method": "One abrupt interface between two stoichiometric slabs in vacuum, at 0 K, with the film strained to the substrate. Indices are on the axes of each space group's standard setting. Each crystal was relaxed beforehand in r²SCAN+rVV10 in VASP. The learned potential PET-MAD ranked its faces and endings, and with D3 chose the arrangement, and but for magnetic metals and some other magnets set the film's thinning and inner displacements and each slab's far face, which DFT holds as they are. r²SCAN+rVV10 in our DFT code (PAW, 480 eV, dipole correction) relaxed up to 6 Å on each side of the interface, and the same atoms of each slab alone, for up to three pairs of endings. The values are those of the pair with the highest work of separation less the cost of its two cuts, which is the potential's less what the bare slabs gain in DFT. Band edges are those of the unstrained bulk crystals in HSE06, plus any spin–orbit shift from r²SCAN in VASP, lined up by the atoms' potentials in each slab's middle, and followed to the interface along any field there.", "check_against_measurements": {"summary": "The valence offsets were compared with published measurements on 103 pairs, whatever face was measured, and the conduction offsets on 40, many of them derived from measured gaps. They were 0.91 and 0.93 eV off (root mean square). Half of the valence offsets were within 0.38 eV, but 19 missed by over 1 eV, and the worst by 3.9 eV. Sorted afterwards, those with a face that is said to be made neutral by a partly filled plane, or with a warning of a field, did no better than predicting no change, and those with a gap of over 6 eV were about 1.2 eV off. The work and the dipole are unchecked. About a fifth of the library was added after this comparison: most of its magnets, ordered alloys and semimetals, every crystal of over 24 atoms, and those with Pr, Nd or a noble gas.", "properties": {"valence offset": {"bar": "missed, with a mean error in a change of 0.92 eV, against a bar of 0.35 and 1.76 for predicting no change", "least_change_taken_as_resolved": "0.95 eV"}, "conduction offset": {"bar": "missed, with a mean error in a change of 0.70 eV, against a bar of 0.35 and 1.42 for predicting no change", "least_change_taken_as_resolved": "0.95 eV"}}}, "known_limit": "Where our DFT code holds a lanthanide's 4f shell in the core, it uses pslibrary's PAW files with an added f projector. That projector was set by agreement with VASP, so a repeat in VASP isn't wholly independent.", "warnings": ["The 4f electrons of Gd are held in the core, as for a trivalent atom, by pslibrary's PAW files with an added f projector that was set by agreement with VASP.", "Only those faces of Gd₂O₃ that have small cells were tried, so it may have one of lower energy.", "Nothing tests how far the two crystals would react in time, or whether this interface could be grown. Other faces, endings or oxygen contents can give very different values."], "caution": "Some of these results are doubtful; see the notes after them.", "substrate": {"formula": "MgSe2", "space_group": "Pa-3", "lattice_lengths_A": [6.441, 6.441, 6.441], "face": "(110)", "cells_in_the_ending": 1, "outer_planes_before_relaxing": "Se, Mg₂Se₂ at 1.0 Å, Se at 1.9 Å, Se at 2.3 Å", "on_the_relaxed_bare_face": "each element's outermost atom lies at a depth of 0.0 Å for Se and 1.3 Å for Mg", "hse06_gap_eV": 2.67, "r2scan_rvv10_gap_without_spin_orbit_coupling_eV": 2.09, "spin_orbit_coupling_included": true, "bare_ionisation_energy_eV": 6.1, "bare_electron_affinity_eV": 3.43}, "film": {"formula": "Gd2O3", "space_group": "Ia-3", "lattice_lengths_A": [10.717, 10.717, 10.717], "face": "(110)", "cells_in_the_ending": 1, "outer_planes_before_relaxing": "GdO₃, Gd₃O₂ at 0.4 Å, O at 0.6 Å, Gd₃O₃ at 2.1 Å", "on_the_relaxed_bare_face": "each element's outermost atom lies at a depth of 0.0 Å for O and 0.2 Å for Gd", "note": "The lattice lengths are the unstrained crystal's, and the bare levels the strained film's.", "hse06_gap_eV": 5.39, "r2scan_rvv10_gap_without_spin_orbit_coupling_eV": 4.34, "spin_orbit_coupling_included": true, "bare_ionisation_energy_eV": 5.98, "bare_electron_affinity_eV": 0.59}, "fit": "2 cells of Gd₂O₃(110) on 3 of MgSe₂(110), with [001] along [1-11], in 176.0 Å² and 344 atoms; the film is strained by +4.1% and +4.1% in the plane and −2.6% along its normal", "values": {"valence_offset_eV": -1.98, "conduction_offset_eV": 0.75, "work_of_separation_J_per_m2": 1.09, "shortest_distance_across_A": 1.92, "interface_dipole_eV": -2.09, "alignment": "straddling (type I), with the lower conduction edge in MgSe₂ and the higher valence edge in MgSe₂"}, "standard_errors": {}, "definitions": {"valence_offset_eV": "The film's valence edge less the substrate's.", "conduction_offset_eV": "The film's conduction edge less the substrate's.", "work_of_separation_J_per_m2": "The energy to part the interface into two relaxed slabs, with the film still strained.", "shortest_distance_across_A": "The shortest distance between an atom of the substrate and one of the film.", "interface_dipole_eV": "How far joining raises the film's levels against the substrate's, from where a common vacuum level puts them."}, "search": ["the learned potential PET-MAD, with D3's dispersion, relaxed 64 placings of 2 pairs of endings, and has a work of separation of 1.07 J/m² for this one", "MgSe₂ ends, before relaxing and in one cell of its face, in Se, Mg₂Se₂ at 1.0 Å, Se at 1.9 Å, Se at 2.3 Å", "Gd₂O₃ ends, before relaxing and in one cell of its face, in GdO₃, Gd₃O₂ at 0.4 Å, O at 0.6 Å, Gd₃O₃ at 2.1 Å", "the potential has no spin, and was given Y in place of Gd"], "other_endings": ["in the same DFT with Gd₂O₃ ending in Gd₃O₃, GdO₃ at 0.4 Å, GdO₃ at 1.9 Å, Gd₃O₂ at 2.2 Å, which ranks 0.22 J/m² behind: valence offset −1.34 eV, conduction offset +1.38 eV, dipole −1.63 eV and work of separation 0.86 J/m², with a bare ionisation energy of 5.81 eV for Gd₂O₃ and O–Mg nearest across (its joined cell's furthest atom, of O, moved 1.58 Å; less sure, for a rearranged joined cell and the start of a reaction or of mixing)"], "bonding": "shortest distance across 1.92 Å (O–Se, the film's atom first); contacts within 1.17 times their covalent radii and 0.7 Å of both atoms' shortest: O–Se 0.6 per nm² at 1.92 Å, O–Mg 3.4 per nm² at 1.93–2.02 Å, Gd–Se 6.8 per nm² at 2.81–3.69 Å", "structure": {"cell_A": [[6.441, 9.109, 0.0], [-12.882, 9.109, 0.0], [0.0, 0.0, 50.4]], "symbols": "Se Mg Mg Se Se Se Se Mg Mg Se Se Se Se Mg Mg Se Se Se Se Mg Mg Se Se Se Se Mg Mg Se Se Se Se Mg Mg Se Se Se Se Mg Mg Se Se Se Se Mg Mg Se Se Se Se Mg Mg Se Se Se Se Mg Mg Se Se Se Se Mg Mg Se Se Se Se Mg Mg Se Se Se Se Mg Mg Se Se Se Se Mg Mg Se Se Se Se Mg Mg Se Se Se Se Mg Mg Se Se Se Se Mg Mg Se Se Se Se Mg Mg Se Se Se Se Mg Mg Se Se Se Se Mg Mg Se Se Se Se Mg Mg Se Se Se Se Mg Mg Se Se Se Se Mg Mg Se Se Se Se Mg Mg Se Se Se Gd O O O Gd Gd O O O Gd O Gd O O Gd Gd O O Gd O Gd O O O Gd Gd O O O Gd O Gd O O Gd Gd O O Gd O Gd O O O Gd Gd O O O Gd O Gd O O Gd Gd O O Gd O Gd O O O Gd Gd O O O Gd O Gd O O Gd Gd O O Gd O Gd O O O Gd Gd O O O Gd O Gd O O Gd Gd O O Gd O Gd O O O Gd Gd O O O Gd O Gd O O Gd Gd O O Gd O Gd O O O Gd Gd O O O Gd O Gd O O Gd Gd O O Gd O Gd O O O Gd Gd O O O Gd O Gd O O Gd Gd O O Gd O Gd O O O Gd Gd O O O Gd O Gd O O Gd Gd O O Gd O Gd O O O Gd Gd O O O Gd O Gd O O Gd Gd O O Gd O", "substrate_atoms": 144, "positions_from_the_learned_potential_A": [[-0.98, 11.37, 7.3], [-9.58, 6.92, 8.72], [-3.2, 11.41, 8.64], [-7.16, 5.9, 8.24], [-5.65, 16.88, 8.3], [-5.87, 11.44, 9.12], [-2.47, 9.21, 9.71], [-6.48, 13.71, 10.51], [-6.33, 9.1, 10.55], [-3.97, 14.6, 10.68], [-2.52, 12.72, 10.75], [-3.89, 9.11, 11.65], [-7.11, 6.84, 11.91], [-3.22, 11.39, 12.91], [-3.22, 15.94, 12.91], [-0.69, 10.42, 12.91], [-5.76, 12.36, 12.91], [-5.76, 15.94, 13.88], [-2.53, 13.66, 14.21], [-6.44, 9.11, 15.18], [-6.44, 13.66, 15.18], [-3.91, 10.08, 15.18], [-8.98, 8.14, 15.18], [-3.91, 13.66, 16.15], [-0.69, 11.39, 16.49], [-3.22, 15.94, 17.46], [-3.22, 11.39, 17.46], [-7.13, 5.86, 17.46], [-5.76, 16.91, 17.46], [-5.76, 11.39, 18.43], [-2.53, 9.11, 18.77], [-6.44, 13.76, 19.87], [-6.4, 9.13, 19.67], [-3.93, 14.69, 19.78], [-2.6, 12.73, 19.76], [-3.9, 9.15, 20.7], [-7.15, 6.85, 21.01], [-3.31, 11.51, 22.03], [-3.15, 15.78, 22.14], [-0.84, 10.57, 21.72], [-5.79, 12.47, 22.26], [-5.51, 16.13, 23.29], [-2.46, 13.58, 23.72], [-6.73, 8.74, 23.66], [-4.66, 13.15, 25.09], [-4.3, 9.76, 23.93], [-8.87, 7.61, 24.62], [-1.67, 11.02, 25.57], [-7.42, 11.37, 7.3], [3.3, 6.92, 8.72], [-9.64, 11.41, 8.64], [-7.16, 15.01, 8.24], [0.79, 7.77, 8.3], [0.57, 2.33, 9.12], [-8.92, 9.21, 9.71], [-0.04, 4.6, 10.51], [-12.77, 9.1, 10.55], [2.47, 5.49, 10.68], [-8.97, 12.72, 10.75], [-10.33, 9.11, 11.65], [-7.11, 15.95, 11.91], [-9.66, 11.39, 12.91], [3.22, 6.83, 12.91], [-7.13, 10.42, 12.91], [0.69, 3.25, 12.91], [0.69, 6.83, 13.88], [-8.98, 13.66, 14.21], [0.0, 0.0, 15.18], [-0.0, 4.55, 15.18], [-10.35, 10.08, 15.18], [3.91, 8.14, 15.18], [2.53, 4.55, 16.15], [-7.13, 11.39, 16.49], [3.22, 6.83, 17.46], [-9.66, 11.39, 17.46], [-7.13, 14.97, 17.46], [0.69, 7.8, 17.46], [0.69, 2.28, 18.43], [-8.98, 9.11, 18.77], [0.01, 4.56, 19.64], [-6.45, 18.17, 19.82], [2.59, 5.56, 19.83], [-8.91, 12.74, 19.73], [-10.29, 9.0, 20.77], [-7.17, 15.92, 21.52], [-9.64, 11.41, 21.93], [3.04, 6.76, 22.3], [-7.13, 10.53, 21.84], [0.74, 3.16, 21.65], [0.48, 6.93, 23.05], [-9.6, 13.39, 23.72], [-11.95, 9.82, 24.24], [-1.24, 4.08, 25.2], [-9.35, 9.99, 24.65], [3.28, 8.05, 24.62], [1.34, 3.27, 24.81], [-0.98, 2.26, 7.3], [-3.14, 6.92, 8.72], [-3.2, 2.3, 8.64], [-0.72, 5.9, 8.24], [-5.65, 7.77, 8.3], [0.57, 11.44, 9.12], [3.97, 9.21, 9.71], [-6.48, 4.6, 10.51], [0.11, 9.1, 10.55], [-3.97, 5.49, 10.68], [-2.52, 3.62, 10.75], [2.55, 9.11, 11.65], [-0.67, 6.84, 11.91], [3.22, 11.39, 12.91], [-3.22, 6.83, 12.91], [-0.69, 1.31, 12.91], [0.69, 12.36, 12.91], [-5.76, 6.83, 13.88], [-2.53, 4.55, 14.21], [-0.0, 9.11, 15.18], [0.0, 13.66, 15.18], [2.53, 10.08, 15.18], [-2.53, 8.14, 15.18], [-3.91, 4.55, 16.15], [-0.69, 2.28, 16.49], [-3.22, 6.83, 17.46], [3.22, 11.39, 17.46], [-0.69, 5.86, 17.46], [-5.76, 7.8, 17.46], [0.69, 11.39, 18.43], [3.91, 9.11, 18.77], [-0.06, 13.66, 19.72], [0.03, 9.09, 19.68], [-3.95, 5.45, 19.61], [-2.52, 3.55, 19.68], [2.54, 9.03, 20.71], [-0.64, 6.83, 20.92], [3.22, 11.28, 21.96], [-3.14, 6.75, 21.72], [-0.62, 1.28, 22.1], [0.69, 12.36, 21.98], [-5.61, 6.59, 22.83], [-2.45, 4.49, 23.03], [-0.27, 9.43, 23.85], [-6.24, 4.55, 24.33], [2.2, 10.14, 24.15], [-2.53, 8.12, 23.87], [-3.8, 4.96, 24.95], [1.17, 8.6, 42.95], [-3.64, 4.17, 42.99], [-4.16, 10.53, 43.1], [0.43, 10.72, 42.9], [-1.9, 10.48, 42.8], [-8.36, 14.91, 42.8], [-2.34, 12.6, 42.65], [-0.9, 8.26, 42.74], [2.37, 6.63, 42.82], [-4.65, 12.67, 42.67], [-7.43, 16.4, 41.58], [1.78, 11.74, 41.52], [2.45, 9.42, 41.4], [-0.84, 5.37, 41.27], [1.48, 5.08, 41.31], [-4.87, 9.57, 41.25], [-5.78, 4.73, 41.09], [-2.58, 9.74, 40.87], [-1.91, 7.42, 40.99], [-5.48, 11.79, 40.88], [-8.35, 15.49, 39.54], [-2.35, 12.75, 39.52], [0.86, 11.01, 39.56], [2.14, 6.45, 39.4], [1.75, 8.74, 39.35], [-4.62, 13.34, 39.36], [-0.52, 8.32, 39.33], [4.18, 8.59, 39.2], [-2.8, 6.21, 39.19], [-1.41, 10.62, 39.15], [-2.54, 2.91, 37.89], [-1.43, 13.98, 37.81], [-8.69, 14.17, 37.81], [-2.75, 9.49, 37.68], [1.57, 11.9, 37.58], [-1.65, 7.35, 37.58], [-0.56, 5.2, 37.49], [2.16, 9.62, 37.36], [4.57, 9.81, 37.36], [-0.77, 11.78, 37.27], [-5.11, 13.2, 35.96], [-0.52, 8.47, 35.91], [2.19, 6.03, 35.9], [-2.74, 6.35, 35.78], [-8.29, 15.04, 35.74], [-1.87, 10.45, 35.74], [4.22, 8.26, 35.69], [-4.17, 3.7, 35.57], [-4.19, 11.06, 35.57], [1.8, 8.31, 35.52], [-0.99, 11.93, 34.2], [-1.39, 7.2, 34.11], [-3.99, 13.98, 34.12], [2.4, 9.94, 33.98], [-4.87, 9.62, 33.89], [1.57, 5.07, 33.89], [-2.48, 9.3, 33.8], [-8.97, 14.38, 33.66], [1.31, 12.05, 33.67], [0.9, 7.31, 33.58], [-1.88, 10.93, 32.27], [4.11, 8.18, 32.22], [-2.36, 6.44, 32.21], [-4.3, 10.98, 32.09], [-4.68, 13.31, 32.05], [1.79, 8.8, 32.04], [-3.78, 3.78, 32.0], [-2.27, 13.21, 31.88], [0.44, 10.77, 31.87], [-7.85, 15.16, 31.83], [0.69, 7.48, 30.57], [-4.66, 9.4, 30.47], [-2.24, 9.59, 30.48], [-5.99, 4.96, 30.27], [-1.65, 7.34, 30.27], [1.58, 11.89, 30.24], [2.69, 9.81, 30.23], [-4.29, 14.23, 30.01], [1.37, 5.3, 30.09], [-4.02, 7.18, 29.94], [1.36, 8.69, 28.66], [-3.78, 3.92, 28.44], [-4.23, 10.68, 28.64], [0.45, 10.91, 28.54], [-1.76, 10.56, 28.5], [-8.29, 14.97, 28.4], [-2.3, 12.87, 28.45], [-0.93, 8.17, 28.25], [2.3, 6.59, 28.32], [-4.73, 12.87, 28.26], [-7.26, 16.45, 27.11], [1.98, 11.7, 26.81], [2.68, 9.72, 27.29], [-0.83, 5.37, 26.66], [-1.84, 14.15, 26.75], [-4.9, 9.68, 26.79], [-6.18, 4.57, 26.37], [-2.49, 9.64, 26.58], [-2.13, 7.31, 26.63], [-5.57, 11.9, 26.28], [-8.49, 8.6, 42.95], [-6.86, 13.28, 42.99], [-0.94, 1.42, 43.1], [-9.23, 10.72, 42.9], [-11.56, 10.48, 42.8], [-5.14, 5.8, 42.8], [0.88, 3.5, 42.65], [-10.56, 8.26, 42.74], [-7.3, 6.63, 42.82], [-1.43, 3.56, 42.67], [-4.21, 7.29, 41.58], [-7.88, 11.74, 41.52], [-7.21, 9.42, 41.4], [-4.06, 14.48, 41.27], [-1.74, 14.19, 41.31], [4.79, 9.57, 41.25], [-9.0, 13.83, 41.09], [-12.25, 9.74, 40.87], [-5.13, 16.53, 40.99], [-2.26, 2.68, 40.88], [-5.13, 6.38, 39.54], [0.87, 3.64, 39.52], [-8.8, 11.01, 39.56], [-7.52, 6.45, 39.4], [-7.91, 8.74, 39.35], [-1.4, 4.23, 39.36], [-10.19, 8.32, 39.33], [-5.48, 8.59, 39.2], [-6.02, 15.32, 39.19], [-11.07, 10.62, 39.15], [-5.76, 12.02, 37.89], [1.79, 4.87, 37.81], [-5.47, 5.07, 37.81], [-12.41, 9.49, 37.68], [-8.09, 11.9, 37.58], [-4.87, 16.46, 37.58], [-3.78, 14.31, 37.49], [-7.5, 9.62, 37.36], [-5.1, 9.81, 37.36], [-10.43, 11.78, 37.27], [-1.89, 4.09, 35.96], [-10.18, 8.47, 35.91], [-7.47, 6.03, 35.9], [-5.97, 15.46, 35.78], [-5.07, 5.93, 35.74], [-11.54, 10.45, 35.74], [-5.44, 8.26, 35.69], [-7.39, 12.81, 35.57], [-0.96, 1.95, 35.57], [-7.86, 8.31, 35.52], [-10.65, 11.93, 34.2], [-4.61, 16.31, 34.11], [-0.77, 4.87, 34.12], [-7.26, 9.94, 33.98], [4.79, 9.62, 33.89], [-1.65, 14.18, 33.89], [-12.14, 9.3, 33.8], [-5.75, 5.27, 33.66], [-8.35, 12.05, 33.67], [-8.76, 7.31, 33.58], [-11.55, 10.93, 32.27], [-5.56, 8.18, 32.22], [-5.58, 15.54, 32.21], [-1.08, 1.87, 32.09], [-1.46, 4.2, 32.05], [-7.87, 8.8, 32.04], [-7.0, 12.89, 32.0], [0.95, 4.1, 31.88], [-9.22, 10.77, 31.87], [-4.63, 6.05, 31.83], [-8.96, 7.49, 30.52], [5.01, 9.41, 30.47], [-11.85, 9.62, 30.43], [-9.2, 14.04, 30.35], [-4.89, 16.48, 30.26], [-8.13, 11.88, 30.26], [-6.99, 9.75, 30.17], [-1.05, 5.1, 30.01], [-1.88, 14.43, 30.08], [-7.2, 16.34, 29.99], [-8.3, 8.68, 28.58], [-6.95, 12.94, 28.6], [-0.9, 1.46, 28.6], [-9.21, 10.83, 28.49], [-11.47, 10.45, 28.33], [-5.2, 5.89, 28.3], [1.0, 3.75, 28.39], [-10.64, 8.24, 28.19], [-7.48, 6.47, 28.2], [-1.35, 3.72, 28.22], [-4.21, 7.5, 27.13], [-7.85, 11.74, 26.87], [-7.02, 9.58, 27.05], [-4.23, 14.4, 26.61], [1.71, 5.13, 26.81], [4.78, 9.56, 26.73], [-9.15, 13.56, 26.94], [-12.32, 9.56, 26.15], [-5.26, 16.51, 26.5], [-1.99, 2.66, 26.31]], "relaxed_positions_A": [[-0.98, 11.37, 7.3], [-9.58, 6.92, 8.72], [-3.2, 11.41, 8.64], [-7.16, 5.9, 8.24], [-5.65, 16.88, 8.3], [-5.87, 11.44, 9.12], [-2.47, 9.21, 9.71], [-6.48, 13.71, 10.51], [-6.33, 9.1, 10.55], [-3.97, 14.6, 10.68], [-2.52, 12.72, 10.75], [-3.89, 9.11, 11.65], [-7.11, 6.84, 11.91], [-3.22, 11.39, 12.91], [-3.22, 15.94, 12.91], [-0.69, 10.42, 12.91], [-5.76, 12.36, 12.91], [-5.76, 15.94, 13.88], [-2.53, 13.66, 14.21], [-6.44, 9.11, 15.18], [-6.44, 13.66, 15.18], [-3.91, 10.08, 15.18], [-8.98, 8.14, 15.18], [-3.91, 13.66, 16.15], [-0.69, 11.39, 16.49], [-3.22, 15.94, 17.46], [-3.22, 11.39, 17.46], [-7.13, 5.86, 17.46], [-5.76, 16.91, 17.46], [-5.76, 11.39, 18.43], [-2.53, 9.11, 18.77], [-6.44, 13.73, 19.87], [-6.42, 9.11, 19.68], [-3.94, 14.68, 19.8], [-2.62, 12.71, 19.77], [-3.92, 9.14, 20.68], [-7.19, 6.84, 21.05], [-3.35, 11.51, 22.04], [-3.16, 15.71, 22.17], [-0.88, 10.53, 21.7], [-5.85, 12.45, 22.29], [-5.54, 16.1, 23.32], [-2.55, 13.48, 23.8], [-6.75, 8.77, 23.69], [-4.78, 13.29, 25.13], [-4.26, 9.82, 23.95], [-8.93, 7.58, 24.68], [-0.53, 10.14, 25.74], [-7.42, 11.37, 7.3], [3.3, 6.92, 8.72], [-9.64, 11.41, 8.64], [-7.16, 15.01, 8.24], [0.79, 7.77, 8.3], [0.57, 2.33, 9.12], [-8.92, 9.21, 9.71], [-0.04, 4.6, 10.51], [-12.77, 9.1, 10.55], [2.47, 5.49, 10.68], [-8.97, 12.72, 10.75], [-10.33, 9.11, 11.65], [-7.11, 15.95, 11.91], [-9.66, 11.39, 12.91], [3.22, 6.83, 12.91], [-7.13, 10.42, 12.91], [0.69, 3.25, 12.91], [0.69, 6.83, 13.88], [-8.98, 13.66, 14.21], [0.0, 0.0, 15.18], [0.0, 4.55, 15.18], [-10.35, 10.08, 15.18], [3.91, 8.14, 15.18], [2.53, 4.55, 16.15], [-7.13, 11.39, 16.49], [3.22, 6.83, 17.46], [-9.66, 11.39, 17.46], [-7.13, 14.97, 17.46], [0.69, 7.8, 17.46], [0.69, 2.28, 18.43], [-8.98, 9.11, 18.77], [0.0, 4.54, 19.65], [-6.45, 18.16, 19.83], [2.58, 5.56, 19.83], [-8.91, 12.75, 19.7], [-10.3, 9.0, 20.77], [-7.16, 15.93, 21.51], [-9.67, 11.43, 21.85], [3.1, 6.7, 22.3], [-7.17, 10.51, 21.83], [0.7, 3.17, 21.73], [0.52, 6.62, 22.98], [-9.48, 13.28, 23.77], [-11.88, 9.9, 24.3], [-1.2, 4.17, 25.24], [-9.25, 9.98, 24.69], [3.22, 7.92, 24.71], [1.43, 3.3, 24.88], [-0.98, 2.26, 7.3], [-3.14, 6.92, 8.72], [-3.2, 2.3, 8.64], [-0.72, 5.9, 8.24], [-5.65, 7.77, 8.3], [0.57, 11.44, 9.12], [3.97, 9.21, 9.71], [-6.48, 4.6, 10.51], [0.11, 9.1, 10.55], [-3.97, 5.49, 10.68], [-2.52, 3.62, 10.75], [2.55, 9.11, 11.65], [-0.67, 6.84, 11.91], [3.22, 11.39, 12.91], [-3.22, 6.83, 12.91], [-0.69, 1.31, 12.91], [0.69, 12.36, 12.91], [-5.76, 6.83, 13.88], [-2.53, 4.55, 14.21], [0.0, 9.11, 15.18], [0.0, 13.66, 15.18], [2.53, 10.08, 15.18], [-2.53, 8.14, 15.18], [-3.91, 4.55, 16.15], [-0.69, 2.28, 16.49], [-3.22, 6.83, 17.46], [3.22, 11.39, 17.46], [-0.69, 5.86, 17.46], [-5.76, 7.8, 17.46], [0.69, 11.39, 18.43], [3.91, 9.11, 18.77], [-0.08, 13.65, 19.74], [0.03, 9.07, 19.68], [-3.98, 5.43, 19.62], [-2.55, 3.54, 19.7], [2.54, 9.02, 20.73], [-0.7, 6.78, 20.93], [3.2, 11.25, 21.98], [-3.27, 6.72, 21.77], [-0.61, 1.24, 22.16], [0.66, 12.29, 22.0], [-5.75, 6.49, 22.95], [-2.52, 4.46, 23.09], [-0.21, 8.97, 23.54], [-6.38, 4.24, 24.38], [2.16, 10.01, 24.2], [-2.68, 8.06, 23.89], [-3.95, 4.92, 24.95], [1.2, 8.68, 43.12], [-3.62, 4.25, 43.16], [-4.13, 10.61, 43.27], [0.46, 10.8, 43.07], [-1.87, 10.56, 42.97], [-8.33, 14.99, 42.97], [-2.31, 12.68, 42.82], [-0.87, 8.34, 42.91], [2.39, 6.7, 42.99], [-4.62, 12.75, 42.84], [-7.41, 16.48, 41.75], [1.81, 11.82, 41.69], [2.48, 9.5, 41.57], [-0.81, 5.45, 41.44], [1.51, 5.16, 41.48], [-4.84, 9.65, 41.42], [-5.75, 4.8, 41.26], [-2.56, 9.81, 41.04], [-1.88, 7.5, 41.16], [-5.45, 11.87, 41.05], [-8.33, 15.57, 39.71], [-2.32, 12.83, 39.69], [0.89, 11.09, 39.73], [2.17, 6.53, 39.57], [1.78, 8.82, 39.52], [-4.59, 13.42, 39.53], [-0.5, 8.39, 39.5], [4.21, 8.67, 39.37], [-2.78, 6.29, 39.36], [-1.38, 10.7, 39.32], [-2.51, 2.99, 38.06], [-1.4, 14.06, 37.98], [-8.66, 14.25, 37.98], [-2.72, 9.57, 37.85], [1.6, 11.98, 37.75], [-1.63, 7.43, 37.75], [-0.53, 5.28, 37.66], [2.19, 9.7, 37.53], [4.59, 9.89, 37.53], [-0.74, 11.86, 37.44], [-5.08, 13.28, 36.13], [-0.5, 8.55, 36.08], [2.22, 6.11, 36.07], [-2.72, 6.43, 35.95], [-8.26, 15.12, 35.91], [-1.85, 10.53, 35.91], [4.25, 8.34, 35.86], [-4.14, 3.78, 35.74], [-4.16, 11.14, 35.74], [1.82, 8.39, 35.69], [-0.96, 12.01, 34.37], [-1.37, 7.28, 34.28], [-3.97, 14.06, 34.29], [2.43, 10.02, 34.16], [-4.85, 9.7, 34.06], [1.6, 5.15, 34.06], [-2.46, 9.38, 33.97], [-8.94, 14.45, 33.83], [1.34, 12.12, 33.84], [0.93, 7.39, 33.75], [-1.86, 11.01, 32.44], [4.13, 8.26, 32.39], [-2.33, 6.51, 32.38], [-4.27, 11.06, 32.26], [-4.65, 13.39, 32.22], [1.82, 8.88, 32.21], [-3.75, 3.86, 32.17], [-2.25, 13.29, 32.05], [0.47, 10.85, 32.04], [-7.83, 15.24, 32.0], [0.71, 7.54, 30.71], [-4.64, 9.49, 30.59], [-2.24, 9.68, 30.62], [-5.94, 5.04, 30.42], [-1.63, 7.42, 30.41], [1.63, 11.99, 30.38], [2.72, 9.89, 30.36], [-4.26, 14.3, 30.14], [1.38, 5.37, 30.2], [-4.01, 7.27, 30.07], [1.37, 8.79, 28.78], [-3.76, 4.04, 28.54], [-4.17, 10.75, 28.7], [0.49, 11.03, 28.73], [-1.73, 10.64, 28.62], [-8.28, 15.07, 28.51], [-2.27, 12.98, 28.46], [-0.93, 8.32, 28.43], [2.33, 6.68, 28.44], [-4.7, 12.95, 28.34], [-7.22, 16.57, 27.24], [1.94, 11.77, 26.9], [2.72, 9.8, 27.41], [-0.79, 5.48, 26.69], [-1.82, 14.35, 26.8], [-4.82, 9.78, 26.82], [-6.28, 4.44, 26.39], [-2.27, 9.93, 26.55], [-1.97, 7.51, 26.67], [-5.57, 11.98, 26.32], [-8.47, 8.68, 43.12], [-6.84, 13.36, 43.16], [-0.91, 1.5, 43.27], [-9.2, 10.8, 43.07], [-11.54, 10.56, 42.97], [-5.11, 5.88, 42.97], [0.91, 3.57, 42.82], [-10.53, 8.34, 42.91], [-7.27, 6.7, 42.99], [-1.4, 3.64, 42.84], [-4.19, 7.37, 41.75], [-7.85, 11.82, 41.69], [-7.18, 9.5, 41.57], [-4.03, 14.56, 41.44], [-1.71, 14.27, 41.48], [4.82, 9.65, 41.42], [-8.97, 13.91, 41.26], [-12.22, 9.81, 41.04], [-5.1, 16.6, 41.16], [-2.23, 2.76, 41.05], [-5.11, 6.46, 39.71], [0.9, 3.72, 39.69], [-8.77, 11.09, 39.73], [-7.5, 6.53, 39.57], [-7.88, 8.82, 39.52], [-1.37, 4.31, 39.53], [-10.16, 8.39, 39.5], [-5.45, 8.67, 39.37], [-6.0, 15.4, 39.36], [-11.04, 10.7, 39.32], [-5.73, 12.1, 38.06], [1.82, 4.95, 37.98], [-5.44, 5.14, 37.98], [-12.38, 9.57, 37.85], [-8.06, 11.98, 37.75], [-4.85, 16.53, 37.75], [-3.75, 14.39, 37.66], [-7.47, 9.7, 37.53], [-5.07, 9.89, 37.53], [-10.4, 11.86, 37.44], [-1.86, 4.17, 36.13], [-10.16, 8.55, 36.08], [-7.44, 6.11, 36.07], [-5.94, 15.54, 35.95], [-5.04, 6.01, 35.91], [-11.51, 10.53, 35.91], [-5.41, 8.34, 35.86], [-7.36, 12.89, 35.74], [-0.94, 2.03, 35.74], [-7.84, 8.39, 35.69], [-10.62, 12.01, 34.37], [-4.59, 16.39, 34.28], [-0.75, 4.95, 34.29], [-7.24, 10.02, 34.16], [4.82, 9.7, 34.06], [-1.62, 14.25, 34.06], [-12.12, 9.38, 33.97], [-5.72, 5.35, 33.83], [-8.32, 12.12, 33.84], [-8.73, 7.39, 33.75], [-11.52, 11.01, 32.44], [-5.53, 8.26, 32.39], [-5.55, 15.62, 32.38], [-1.05, 1.95, 32.26], [-1.43, 4.28, 32.22], [-7.84, 8.88, 32.21], [-6.97, 12.97, 32.17], [0.97, 4.18, 32.05], [-9.2, 10.85, 32.04], [-4.61, 6.13, 32.0], [-8.92, 7.54, 30.65], [5.04, 9.51, 30.58], [-11.83, 9.74, 30.53], [-9.17, 14.11, 30.49], [-4.86, 16.57, 30.38], [-8.1, 11.97, 30.38], [-6.95, 9.85, 30.3], [-1.03, 5.16, 30.14], [-1.84, 14.48, 30.19], [-7.17, 16.43, 30.14], [-8.26, 8.77, 28.69], [-6.95, 13.04, 28.69], [-0.9, 1.56, 28.66], [-9.17, 10.93, 28.58], [-11.45, 10.54, 28.38], [-5.09, 6.0, 28.44], [1.02, 3.87, 28.45], [-10.59, 8.31, 28.29], [-7.39, 6.57, 28.3], [-1.35, 3.82, 28.29], [-4.06, 7.63, 27.24], [-7.83, 11.84, 26.91], [-6.95, 9.64, 27.13], [-4.25, 14.46, 26.67], [1.73, 5.28, 26.85], [4.8, 9.64, 26.76], [-9.12, 13.69, 27.0], [-12.26, 9.65, 26.19], [-5.21, 16.59, 26.56], [-1.97, 2.76, 26.35]], "largest_force_eV_per_A": 0.039}, "notes_on_the_results": {"warnings": ["In the slab of Gd₂O₃, the elements' potentials have shifted from the bulk's by amounts that differ by 0.35 eV, and their mean places its edges.", "The joined cell has rearranged, moving an atom of Se in MgSe₂ by 4.9 Å, and another search could end elsewhere.", "The crystals have begun to react or mix, and the values include that. These atoms have lost at least half of their shortest bonds to their own crystal, and are bonded to the other: 1 Se of MgSe₂ (from Se to O)."]}, "run_times": ["structure search with the learned potential PET-MAD and D3 (344 atoms): 1,442 s on 16 vCPUs (AMD EPYC).", "r²SCAN+rVV10 potentials and edges of a bulk crystal in our DFT code (12 atoms): 12 s on 16 vCPUs (Intel Xeon).", "HSE06 band edges of a bulk crystal in our DFT code (12 atoms): 14 s on 16 vCPUs (AMD EPYC).", "r²SCAN+rVV10 potentials and edges of a bulk crystal in our DFT code (40 atoms): 15 s on 16 vCPUs (AMD EPYC).", "HSE06 band edges of a bulk crystal in our DFT code (40 atoms): 206 s on 60 vCPUs (AMD EPYC).", "r²SCAN+rVV10 relaxation of a slab in our DFT code, 3 runs (344 atoms): 8,805 to 12,751 s each on 60 vCPUs (Intel Xeon).", "r²SCAN+rVV10 single point of a slab in our DFT code, 2 runs (344 atoms): 1,974 to 4,529 s each on 60 vCPUs (AMD EPYC, Intel Xeon).", "r²SCAN+rVV10 relaxation of a slab in our DFT code (144 atoms): 396 s on 16 vCPUs (Intel Xeon).", "r²SCAN+rVV10 single point of a slab in our DFT code (144 atoms): 317 s on 16 vCPUs (Intel Xeon).", "r²SCAN+rVV10 relaxation of a slab in our DFT code, 2 runs (200 atoms): 2,213 to 2,540 s each on 16 vCPUs (Intel Xeon).", "r²SCAN+rVV10 single point of a slab in our DFT code, 2 runs (200 atoms): 747 to 869 s each on 16 vCPUs (Intel Xeon)."]}